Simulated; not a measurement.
{"material": "P2₁/c MoO₂(010) on Pnma LaGaO₃(110)", "family": "metals on semiconductors and insulators", "design": {"substrate": "LaGaO3", "film": "MoO2", "fit": 1}, "method": "One abrupt interface between two stoichiometric slabs in vacuum, at 0 K, with the film strained to the substrate. Indices are on the axes of each space group's standard setting. Each crystal was relaxed beforehand in r²SCAN+rVV10 in VASP. The learned potential PET-MAD ranked its faces and endings, and with D3 chose the arrangement, and but for magnetic metals and some other magnets set the film's thinning and inner displacements and each slab's far face, which DFT holds as they are. r²SCAN+rVV10 in our DFT code (PAW, 480 eV, dipole correction) relaxed up to 6 Å on each side of the interface, and the same atoms of each slab alone, for up to three pairs of endings. The values are those of the pair with the highest work of separation less the cost of its two cuts, which is the potential's less what the bare slabs gain in DFT. Band edges are those of the unstrained bulk crystals in HSE06, plus any spin–orbit shift from r²SCAN in VASP, lined up by the atoms' potentials in each slab's middle, and followed to the interface along any field there.", "check_against_measurements": {"summary": "The barriers were compared with published measurements on 249 pairs, whatever face was measured and with a pair's two barriers related by its measured gap, and were 0.45 eV off for electrons and 0.53 for holes (root mean square), with the largest misses on wide gaps. Their differences between two substrates under one metal beat predicting none, though for electrons only narrowly without the gaps of over 5 eV, but those between two metals on one substrate didn't: they were 0.44 eV off against 0.38, though 70% of those measured at 0.2 eV or more had the right sign. The works were compared with those of 62 pairs, mostly from liquid drops on ceramics or glass and then raised by 28% (the median by which the solid metals' calculated surface energies exceed their liquids' measured surface tensions), and were 0.76 J/m² too high on average, most of all on nitrides, SiC and diamond, and their differences were worse than predicting none (1.04 against 0.54 J/m²). The dipole is unchecked. Where two metals' barriers were calculated to differ by 0.65 eV or more, the measured difference was typically a third of that, so a ranking of metals is the calculation's, and may not hold in real contacts. The 25 electron barriers that were calculated at 0.6 eV or less, with 1.5 eV or more for holes, were 0.5 eV too low on average. About a fifth of the library was added after this comparison: most of its magnets, ordered alloys and semimetals, every crystal of over 24 atoms, and those with Pr, Nd or a noble gas. Eleven electron barriers with those metals, seven of them Cr's, were then 0.77 eV off, or 0.43 without Cr on BN, which was 2.2 eV too low. Three more were stopped unfinished.", "properties": {"electron barrier": {"bar": "missed, with an error in a change of substrate of 0.63 eV, against a bar of 0.40 and 1.31 for predicting no change", "least_change_taken_as_resolved": "0.65 eV"}, "hole barrier": {"bar": "missed, with an error in a change of substrate of 0.80 eV, against a bar of 0.40 and 1.71 for predicting no change", "least_change_taken_as_resolved": "0.8 eV"}}, "failed": {"a barrier's change between two metals on one substrate": "an error of 0.44 eV, against a bar of 0.40 and 0.38 for predicting no change", "work of separation": "an error in a change of 1.04 J/m², against a bar of 0.45 and 0.54 for predicting no change"}}, "known_limit": "Against measurements of liquid metals on crystals with a gap, this method's works of separation did worse than predicting no change. They are those of ideal, clean faces, and can be many times the measured ones, above all on diamond, SiC and nitrides.", "warnings": ["MoO₂ is taken to have no magnetic order, and so has no spin here, whether or not r²SCAN would give it a moment.", "Nothing tests how far the two crystals would react in time, or whether this interface could be grown. Other faces, endings or oxygen contents can give very different values."], "caution": "Some of these results are doubtful; see the notes after them.", "substrate": {"formula": "LaGaO3", "space_group": "Pnma", "lattice_lengths_A": [5.491, 7.771, 5.51], "face": "(110)", "cells_in_the_ending": 1, "outer_planes_before_relaxing": "LaO₂, O at 0.3 Å, Ga₂ at 1.2 Å, LaO₃ at 2.2 Å (the cut goes through a plane of La₂O₅, and leaves it partly filled, with LaO₂)", "on_the_relaxed_bare_face": "each element's outermost atom lies at a depth of 0.0 Å for O, 0.0 Å for La and 1.0 Å for Ga", "hse06_gap_eV": 5.5, "r2scan_rvv10_gap_without_spin_orbit_coupling_eV": 4.46, "spin_orbit_coupling_included": true, "bare_ionisation_energy_eV": 7.04, "bare_electron_affinity_eV": 1.53}, "film": {"formula": "MoO2", "space_group": "P2_1/c", "lattice_lengths_A": [5.534, 4.865, 5.636], "face": "(010)", "cells_in_the_ending": 1, "outer_planes_before_relaxing": "O₂, Mo₂ at 1.1 Å, O₂ at 2.1 Å, O₂ at 2.5 Å", "on_the_relaxed_bare_face": "each element's outermost atom lies at a depth of 0.0 Å for O and 1.3 Å for Mo", "note": "The lattice lengths are the unstrained crystal's, and the bare levels the strained film's.", "bare_work_function_eV": 6.18}, "fit": "2 cells of MoO₂(010) on 1 of LaGaO₃(110), with [001] along [001], in 52.4 Å² and 150 atoms; the film is strained by −0.4% and −2.3% in the plane and +1.7% along its normal", "values": {"electron_barrier_eV": 2.21, "hole_barrier_eV": 3.29, "work_of_separation_J_per_m2": 1.59, "shortest_distance_across_A": 1.91, "interface_dipole_eV": 2.43}, "standard_errors": {"work_of_separation_J_per_m2": 0.02, "electron_barrier_eV": 0.01, "hole_barrier_eV": 0.01, "interface_dipole_eV": 0.38, "shortest_distance_across_A": 0.01}, "definitions": {"electron_barrier_eV": "The substrate's conduction edge less the Fermi level.", "hole_barrier_eV": "The Fermi level less the substrate's valence edge.", "work_of_separation_J_per_m2": "The energy to part the interface into two relaxed slabs, with the film still strained.", "shortest_distance_across_A": "The shortest distance between an atom of the substrate and one of the film.", "interface_dipole_eV": "How far joining raises the film's levels against the substrate's, from where a common vacuum level puts them.", "standard_errors": "Rough allowances for tied endings, a field in a slab, charge in r²SCAN's bands or a semimetal's gap on the k-mesh. They aren't statistical, and leave out the method's own error."}, "search": ["the learned potential PET-MAD, with D3's dispersion, relaxed 96 placings of 3 pairs of endings, and has a work of separation of 1.07 J/m² for this one", "LaGaO₃ ends, before relaxing and in one cell of its face, in LaO₂, O at 0.3 Å, Ga₂ at 1.2 Å, LaO₃ at 2.2 Å (the cut goes through a plane of La₂O₅, and leaves it partly filled, with LaO₂)", "MoO₂ ends, before relaxing and in one cell of its face, in O₂, Mo₂ at 1.1 Å, O₂ at 2.1 Å, O₂ at 2.5 Å"], "other_endings": ["in the same DFT with LaGaO₃ ending in LaO₂, O at 0.4 Å, Ga₂ at 1.2 Å, LaO₃ at 2.2 Å (the cut goes through a plane of La₂O₅, and leaves it partly filled, with LaO₂), which ranks 0.00 J/m² behind: electron barrier 2.20 eV, hole barrier 3.30 eV, dipole +3.19 eV and work of separation 1.62 J/m², with a bare ionisation energy of 6.29 eV for LaGaO₃ and Mo–O nearest across (its joined cell's furthest atom, of O, moved 0.67 Å)", "in the same DFT with LaGaO₃ ending in LaO, O₂ at 0.3 Å, Ga₂ at 1.4 Å, LaO₃ at 2.4 Å (the cut goes through a plane of LaO₃, and leaves it partly filled, with LaO), which ranks 0.32 J/m² behind: electron barrier 1.94 eV, hole barrier 3.57 eV, dipole +2.67 eV and work of separation 1.34 J/m², with a bare ionisation energy of 7.07 eV for LaGaO₃ and Mo–O nearest across (its joined cell's furthest atom, of O, moved 2.11 Å; less sure, for a rearranged joined cell)", "another pair of endings ties with the first, in this ranking or in the potential's alone, so its values could have come first"], "bonding": "shortest distance across 1.91 Å (Mo–O, the film's atom first); contacts within 1.17 times their covalent radii and 0.7 Å of both atoms' shortest: Mo–O 5.7 per nm² at 1.91–1.95 Å, O–Ga 1.9 per nm² at 1.97 Å, O–La 7.6 per nm² at 2.11–2.70 Å", "structure": {"cell_A": [[5.51, 0.0, 0.0], [0.0, 9.515, 0.0], [0.0, 0.0, 48.0]], "symbols": "O O La O Ga Ga O La O O O O La O Ga Ga O La O O O O La O Ga Ga O La O O O O La O Ga Ga O La O O O O La O Ga Ga O La O O O O La O Ga Ga O La O O O O La O Ga Ga O La O O O O La O Ga Ga O La O O O O La O Ga Ga O La O O O O Mo Mo O O O O Mo Mo O O O O Mo Mo O O O O Mo Mo O O O O Mo Mo O O O O Mo Mo O O O O Mo Mo O O O O Mo Mo O O O O Mo Mo O O O O Mo Mo O O", "substrate_atoms": 90, "positions_from_the_learned_potential_A": [[1.87, 9.0, 7.52], [5.1, 1.42, 7.31], [2.83, 1.56, 7.41], [1.74, 3.72, 7.43], [2.76, 4.68, 8.55], [0.24, 0.06, 8.37], [4.14, 5.79, 8.98], [2.73, 7.88, 9.42], [1.26, 1.2, 9.54], [3.32, 3.13, 9.5], [0.29, 8.03, 9.53], [3.96, 0.41, 9.52], [0.16, 3.27, 9.44], [1.48, 5.42, 9.73], [5.45, 6.35, 10.49], [2.82, 1.59, 10.64], [4.01, 7.24, 11.45], [5.48, 9.44, 11.61], [1.57, 2.73, 11.69], [5.13, 4.72, 11.59], [2.39, 0.01, 11.75], [4.3, 2.03, 11.81], [2.72, 4.86, 11.85], [1.24, 6.99, 11.95], [2.76, 7.94, 12.82], [0.0, 3.18, 12.82], [4.28, 8.88, 13.65], [2.78, 1.53, 13.84], [1.23, 4.29, 13.89], [3.14, 6.33, 13.9], [0.38, 1.63, 13.98], [3.99, 3.66, 13.99], [0.03, 6.42, 14.04], [1.52, 8.58, 14.23], [0.0, 0.01, 15.06], [2.76, 4.77, 15.06], [3.99, 0.95, 15.9], [5.48, 3.11, 16.08], [1.52, 5.88, 16.14], [5.13, 7.91, 16.14], [2.37, 3.21, 16.22], [4.28, 5.24, 16.23], [2.73, 8.01, 16.28], [1.23, 0.65, 16.47], [2.76, 1.59, 17.3], [0.0, 6.35, 17.3], [4.28, 2.54, 18.14], [2.78, 4.69, 18.32], [1.23, 7.46, 18.38], [3.14, 9.49, 18.38], [0.38, 4.79, 18.46], [3.99, 6.82, 18.47], [0.03, 0.08, 18.52], [1.52, 2.24, 18.71], [0.0, 3.18, 19.55], [2.76, 7.94, 19.55], [3.99, 4.12, 20.38], [5.48, 6.28, 20.57], [1.52, 9.05, 20.62], [5.13, 1.56, 20.63], [2.37, 6.38, 20.71], [4.28, 8.41, 20.71], [2.73, 1.66, 20.77], [1.23, 3.82, 20.95], [2.74, 4.78, 21.77], [5.48, 0.02, 21.79], [4.17, 5.77, 22.68], [2.75, 7.86, 22.75], [1.2, 1.06, 22.96], [3.08, 3.19, 22.93], [0.31, 8.01, 22.96], [3.92, 0.48, 22.95], [0.04, 3.25, 22.98], [1.41, 5.5, 23.01], [5.5, 6.4, 24.04], [2.76, 1.62, 24.09], [4.03, 7.38, 24.95], [5.5, 9.39, 25.02], [1.5, 2.71, 25.18], [5.31, 4.76, 24.93], [2.39, 0.16, 25.43], [4.43, 1.93, 25.12], [2.64, 4.96, 25.13], [1.34, 7.11, 25.35], [2.72, 7.99, 26.18], [5.3, 3.33, 26.12], [3.46, 8.27, 27.8], [2.62, 1.87, 27.37], [0.61, 3.27, 27.8], [3.59, 3.78, 26.66], [2.97, 6.67, 40.69], [4.7, 4.43, 40.43], [0.72, 0.68, 39.33], [5.03, 2.95, 39.26], [0.53, 8.34, 38.5], [1.78, 5.97, 38.43], [4.6, 5.99, 37.97], [0.63, 3.61, 37.91], [5.04, 7.61, 36.89], [0.66, 5.43, 36.83], [5.08, 9.44, 35.95], [1.12, 7.07, 35.84], [3.85, 7.07, 35.49], [5.07, 4.67, 35.4], [0.65, 0.68, 34.44], [5.06, 2.87, 34.37], [0.64, 8.38, 33.45], [1.84, 6.0, 33.35], [4.6, 5.97, 32.97], [0.61, 3.63, 32.85], [5.07, 7.61, 31.98], [0.66, 5.47, 31.89], [5.08, 9.43, 31.07], [1.09, 7.11, 30.73], [3.88, 7.07, 30.47], [5.17, 4.75, 30.24], [0.57, 0.56, 29.65], [5.14, 2.82, 29.43], [1.04, 8.93, 28.24], [2.31, 5.95, 28.18], [0.22, 1.91, 40.69], [1.95, 9.19, 40.43], [3.47, 5.43, 39.33], [2.27, 7.7, 39.26], [3.29, 3.58, 38.5], [4.54, 1.21, 38.43], [1.85, 1.23, 37.97], [3.38, 8.37, 37.91], [2.28, 2.85, 36.89], [3.42, 0.67, 36.83], [2.33, 4.68, 35.95], [3.88, 2.31, 35.84], [1.1, 2.31, 35.49], [2.32, 9.43, 35.4], [3.41, 5.44, 34.44], [2.31, 7.63, 34.37], [3.37, 3.62, 33.49], [4.57, 1.21, 33.42], [1.82, 1.24, 32.99], [3.39, 8.36, 32.89], [2.34, 2.86, 32.01], [3.41, 0.69, 31.96], [2.34, 4.75, 31.03], [4.01, 2.32, 31.06], [1.23, 2.28, 30.45], [2.41, 9.46, 30.35], [3.36, 5.35, 29.61], [2.42, 7.67, 29.31], [3.39, 3.51, 28.97], [4.56, 1.16, 28.52]], "relaxed_positions_A": [[1.87, 9.0, 7.52], [5.1, 1.42, 7.31], [2.83, 1.56, 7.41], [1.74, 3.72, 7.43], [2.76, 4.68, 8.55], [0.24, 0.06, 8.37], [4.14, 5.79, 8.98], [2.73, 7.88, 9.42], [1.26, 1.2, 9.54], [3.32, 3.13, 9.5], [0.29, 8.03, 9.53], [3.96, 0.41, 9.52], [0.16, 3.27, 9.44], [1.48, 5.42, 9.73], [5.45, 6.35, 10.49], [2.82, 1.59, 10.64], [4.01, 7.24, 11.45], [5.48, 9.44, 11.61], [1.57, 2.73, 11.69], [5.13, 4.72, 11.59], [2.39, 0.01, 11.75], [4.3, 2.03, 11.81], [2.72, 4.86, 11.85], [1.24, 6.99, 11.95], [2.76, 7.94, 12.82], [0.0, 3.18, 12.82], [4.28, 8.88, 13.65], [2.78, 1.53, 13.84], [1.23, 4.29, 13.89], [3.14, 6.33, 13.9], [0.38, 1.63, 13.98], [3.99, 3.66, 13.99], [0.03, 6.42, 14.04], [1.52, 8.58, 14.23], [0.0, 0.01, 15.06], [2.76, 4.77, 15.06], [3.99, 0.95, 15.9], [5.48, 3.11, 16.08], [1.52, 5.88, 16.14], [5.13, 7.91, 16.14], [2.37, 3.21, 16.22], [4.28, 5.24, 16.23], [2.73, 8.01, 16.28], [1.23, 0.65, 16.47], [2.76, 1.59, 17.3], [0.0, 6.35, 17.3], [4.28, 2.54, 18.14], [2.78, 4.69, 18.32], [1.23, 7.46, 18.38], [3.14, 9.49, 18.38], [0.38, 4.79, 18.46], [3.99, 6.82, 18.47], [0.03, 0.08, 18.52], [1.52, 2.24, 18.71], [0.0, 3.18, 19.55], [2.76, 7.94, 19.55], [3.99, 4.12, 20.38], [5.48, 6.28, 20.57], [1.52, 9.05, 20.62], [5.13, 1.56, 20.63], [2.37, 6.38, 20.71], [4.28, 8.41, 20.71], [2.73, 1.66, 20.77], [1.23, 3.82, 20.95], [2.75, 4.78, 21.82], [5.49, 0.02, 21.79], [4.27, 5.76, 22.6], [2.74, 7.85, 22.8], [1.19, 1.14, 22.95], [3.13, 3.13, 22.82], [0.33, 8.0, 22.96], [3.97, 0.5, 22.96], [0.04, 3.3, 23.0], [1.52, 5.42, 23.21], [5.47, 6.34, 24.05], [2.75, 1.68, 23.99], [3.95, 7.38, 24.89], [5.38, 9.36, 25.01], [1.51, 2.87, 25.22], [5.03, 4.71, 24.97], [2.4, 0.02, 25.1], [4.23, 2.04, 25.27], [2.67, 5.07, 25.61], [1.19, 7.02, 25.35], [2.5, 8.0, 26.2], [5.3, 3.35, 26.24], [3.19, 6.92, 27.47], [2.47, 1.48, 27.07], [0.32, 2.22, 27.59], [4.13, 4.32, 27.39], [2.91, 5.5, 40.41], [4.64, 3.26, 40.14], [0.65, -0.49, 39.05], [4.96, 1.78, 38.97], [0.47, 7.16, 38.22], [1.72, 4.8, 38.15], [4.54, 4.82, 37.69], [0.56, 2.44, 37.62], [4.98, 6.44, 36.61], [0.6, 4.26, 36.55], [5.02, 8.27, 35.67], [1.06, 5.9, 35.56], [3.79, 5.9, 35.2], [5.01, 3.5, 35.12], [0.59, -0.49, 34.16], [5.0, 1.7, 34.09], [0.56, 7.2, 33.19], [1.76, 4.82, 33.1], [4.53, 4.82, 32.7], [0.57, 2.45, 32.59], [5.01, 6.45, 31.69], [0.61, 4.3, 31.61], [5.03, 8.28, 30.72], [1.07, 5.94, 30.59], [3.87, 5.96, 30.14], [5.09, 3.56, 30.1], [0.54, -0.51, 29.24], [5.0, 1.62, 29.26], [1.23, 8.91, 27.41], [1.7, 4.8, 28.11], [0.16, 0.74, 40.41], [1.89, 8.02, 40.14], [3.41, 4.26, 39.05], [2.21, 6.53, 38.97], [3.23, 2.41, 38.22], [4.47, 0.04, 38.15], [1.78, 0.06, 37.69], [3.32, 7.2, 37.62], [2.22, 1.68, 36.61], [3.35, -0.5, 36.55], [2.26, 3.51, 35.67], [3.81, 1.14, 35.56], [1.03, 1.14, 35.2], [2.26, 8.26, 35.12], [3.35, 4.27, 34.16], [2.24, 6.46, 34.09], [3.31, 2.44, 33.22], [4.5, 0.03, 33.13], [1.75, 0.05, 32.7], [3.31, 7.19, 32.6], [2.27, 1.7, 31.72], [3.32, -0.51, 31.63], [2.31, 3.57, 30.78], [3.95, 1.15, 30.81], [1.17, 1.09, 30.18], [2.29, 8.28, 30.05], [3.41, 4.27, 29.2], [2.3, 6.37, 29.07], [3.24, 2.38, 28.82], [4.36, 0.06, 28.25]], "largest_force_eV_per_A": 0.076}, "notes_on_the_results": {"warnings": ["LaGaO₃'s bare levels, and so the dipole, are those of its partly filled plane, and may be far from a real surface's. So may the line-up, where the crystals hardly bond.", "The joined cell has rearranged, moving an atom of O in LaGaO₃ by 2.3 Å and an atom of O in MoO₂ by 2.0 Å, and another search could end elsewhere.", "The crystals have begun to react or mix, and the values include that. These atoms have lost at least half of their shortest bonds to their own crystal, and are bonded to the other: 1 O of MoO₂ (from Mo to Ga)."]}, "run_times": ["structure search with the learned potential PET-MAD and D3 (150 atoms): 752 s on 16 vCPUs (AMD EPYC).", "r²SCAN+rVV10 potentials and edges of a bulk crystal in our DFT code (20 atoms): 6 s on 16 vCPUs (AMD EPYC).", "HSE06 band edges of a bulk crystal in our DFT code (20 atoms): 12 s on 60 vCPUs (AMD EPYC).", "r²SCAN+rVV10 relaxation of a slab in our DFT code, 8 runs (60 to 150 atoms): 103 to 2,300 s each on 16 vCPUs (Intel Xeon).", "r²SCAN+rVV10 single point of a slab in our DFT code, 7 runs (60 to 150 atoms): 89 to 547 s each on 16 vCPUs (AMD EPYC, Intel Xeon)."]}